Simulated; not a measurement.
{"step": "cyclo[CH(O)CHCHCHCH]* → (Cp)* + O*", "abbreviations": {"Cp": "cyclopentadienyl, C5H5"}, "face": "Ir(111)", "method": "r²SCAN+rVV10 single points in two plane-wave PAW programs, our DFT code and VASP 6.6.1 (at 600 eV, mostly on its GW or hard potentials, with real-space projectors and from a rough start in RPBE), on a saddle and the minima on its two sides, as rev-vdW-DF2 made them from a learned potential's path. They share the slab of 96 atoms, the k-mesh and the smearing. Both values are without spin, so that they can be compared. rev-vdW-DF2 found no moment at the saddle, though r²SCAN may have a lower, magnetic state. The minima needn't be the lowest states of the reactants and products, and a star marks what is adsorbed. This tests the programs, and says nothing of the functional's own error.", "bonded": {"before": "O to 1 Ir; C to 1 Ir (×4)", "top": "O to 3 Ir; C to 1 Ir (×4)", "after": "O to 3 Ir; C to 1 Ir (×5)"}, "top_above_the_minimum_before_it_eV": {"our DFT code": 1.058, "VASP": 1.056, "difference": "0.002 eV, 0.2% of their mean size"}, "top_above_the_minimum_after_it_eV": {"our DFT code": 1.55, "VASP": 1.546, "difference": "0.004 eV, 0.3% of their mean size"}, "run_times": ["r²SCAN+rVV10 single point on a slab in our DFT code, with a search for lower electronic states, 3 runs (107 atoms): 289 to 410 s each on 16 vCPUs (AMD EPYC)."]}